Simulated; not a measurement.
{"material": "Cmcm MgTi₂O₅(110) on Pna2₁ ZnGeN₂(010)", "family": "junctions of semiconductors and insulators", "design": {"substrate": "ZnGeN2", "film": "MgTi2O5", "fit": 1}, "method": "One abrupt interface between two stoichiometric slabs in vacuum, at 0 K, with the film strained to the substrate. Indices are on the axes of each space group's standard setting. Each crystal was relaxed beforehand in r²SCAN+rVV10 in VASP. The learned potential PET-MAD ranked its faces and endings, and with D3 chose the arrangement, and but for magnetic metals and some other magnets set the film's thinning and inner displacements and each slab's far face, which DFT holds as they are. r²SCAN+rVV10 in our DFT code (PAW, 480 eV, dipole correction) relaxed up to 6 Å on each side of the interface, and the same atoms of each slab alone, for up to three pairs of endings. The values are those of the pair with the highest work of separation less the cost of its two cuts, which is the potential's less what the bare slabs gain in DFT. Band edges are those of the unstrained bulk crystals in HSE06, plus any spin–orbit shift from r²SCAN in VASP, lined up by the atoms' potentials in each slab's middle, and followed to the interface along any field there.", "check_against_measurements": {"summary": "The valence offsets were compared with published measurements on 103 pairs, whatever face was measured, and the conduction offsets on 40, many of them derived from measured gaps. They were 0.91 and 0.93 eV off (root mean square). Half of the valence offsets were within 0.38 eV, but 19 missed by over 1 eV, and the worst by 3.9 eV. Sorted afterwards, those with a face that is said to be made neutral by a partly filled plane, or with a warning of a field, did no better than predicting no change, and those with a gap of over 6 eV were about 1.2 eV off. The work and the dipole are unchecked. About a fifth of the library was added after this comparison: most of its magnets, ordered alloys and semimetals, every crystal of over 24 atoms, and those with Pr, Nd or a noble gas.", "properties": {"valence offset": {"bar": "missed, with a mean error in a change of 0.92 eV, against a bar of 0.35 and 1.76 for predicting no change", "least_change_taken_as_resolved": "0.95 eV"}, "conduction offset": {"bar": "missed, with a mean error in a change of 0.70 eV, against a bar of 0.35 and 1.42 for predicting no change", "least_change_taken_as_resolved": "0.95 eV"}}}, "known_limit": "Our DFT code often warns that a k-mesh, which is shifted off Γ, lacks the crystal's symmetry. For 107 bulk crystals with that warning, the HSE06 gaps were within 0.1 eV of VASP's. Its effect on the slabs is untested.", "warnings": ["Nothing tests how far the two crystals would react in time, or whether this interface could be grown. Other faces, endings or oxygen contents can give very different values."], "substrate": {"formula": "ZnGeN2", "space_group": "Pna2_1", "lattice_lengths_A": [5.439, 6.42, 5.182], "face": "(010)", "cells_in_the_ending": 1, "outer_planes_before_relaxing": "ZnGeN₂, ZnGeN₂ at 1.7 Å", "on_the_relaxed_bare_face": "each element's outermost atom lies at a depth of 0.0 Å for N, 0.3 Å for Zn and 0.4 Å for Ge", "hse06_gap_eV": 3.26, "r2scan_rvv10_gap_without_spin_orbit_coupling_eV": 2.27, "spin_orbit_coupling_included": true, "bare_ionisation_energy_eV": 6.96, "bare_electron_affinity_eV": 3.7}, "film": {"formula": "MgTi2O5", "space_group": "Cmcm", "lattice_lengths_A": [3.732, 9.705, 9.969], "face": "(110)", "cells_in_the_ending": 1, "outer_planes_before_relaxing": "O₂, MgTi₂O at 0.5 Å, O₂ at 0.9 Å, O₂ at 1.3 Å", "on_the_relaxed_bare_face": "each element's outermost atom lies at a depth of 0.0 Å for O, 0.5 Å for Mg and 0.6 Å for Ti", "note": "The lattice lengths are the unstrained crystal's, and the bare levels the strained film's.", "hse06_gap_eV": 4.45, "r2scan_rvv10_gap_without_spin_orbit_coupling_eV": 3.23, "spin_orbit_coupling_included": false, "bare_ionisation_energy_eV": 7.84, "bare_electron_affinity_eV": 3.39}, "fit": "1 cell of MgTi₂O₅(110) on 2 of ZnGeN₂(010), with [1-10] along [100], in 56.4 Å² and 192 atoms; the film is strained by +4.6% and +4.0% in the plane and −3.6% along its normal", "values": {"valence_offset_eV": -1.67, "conduction_offset_eV": -0.48, "work_of_separation_J_per_m2": 1.79, "shortest_distance_across_A": 1.84, "interface_dipole_eV": -0.79, "alignment": "staggered (type II), with the lower conduction edge in MgTi₂O₅ and the higher valence edge in ZnGeN₂"}, "standard_errors": {}, "definitions": {"valence_offset_eV": "The film's valence edge less the substrate's.", "conduction_offset_eV": "The film's conduction edge less the substrate's.", "work_of_separation_J_per_m2": "The energy to part the interface into two relaxed slabs, with the film still strained.", "shortest_distance_across_A": "The shortest distance between an atom of the substrate and one of the film.", "interface_dipole_eV": "How far joining raises the film's levels against the substrate's, from where a common vacuum level puts them."}, "search": ["the learned potential PET-MAD, with D3's dispersion, relaxed 64 placings of 2 pairs of endings, and has a work of separation of 1.80 J/m² for this one", "ZnGeN₂ ends, before relaxing and in one cell of its face, in ZnGeN₂, ZnGeN₂ at 1.7 Å", "MgTi₂O₅ ends, before relaxing and in one cell of its face, in O₂, MgTi₂O at 0.5 Å, O₂ at 0.9 Å, O₂ at 1.3 Å"], "other_endings": ["in the same DFT with ZnGeN₂ ending in another arrangement of the same planes, which ranks 0.17 J/m² behind: valence offset −1.47 eV, conduction offset −0.28 eV, dipole −0.55 eV and work of separation 1.66 J/m², with a bare ionisation energy of 6.92 eV for ZnGeN₂ and O–Ge nearest across (its joined cell's furthest atom, of O, moved 0.75 Å)"], "bonding": "shortest distance across 1.84 Å (O–Ge, the film's atom first); contacts within 1.17 times their covalent radii and 0.7 Å of both atoms' shortest: O–Ge 3.5 per nm² at 1.84–1.86 Å, Ti–N 3.5 per nm² at 1.99–2.06 Å, O–Zn 1.8 per nm² at 2.14 Å, Mg–Zn 1.8 per nm² at 2.98 Å", "structure": {"cell_A": [[0.0, 5.439, 0.0], [-10.364, 0.0, 0.0], [0.0, 0.0, 51.2]], "symbols": "N Ge Zn N N Zn Ge N N Ge Zn N N Zn Ge N N Ge Zn N N Zn Ge N N Ge Zn N N Zn Ge N N Ge Zn N N Zn Ge N N Ge Zn N N Zn Ge N N Ge Zn N N Zn Ge N N Ge Zn N N Zn Ge N N Ge Zn N N Zn Ge N N Ge Zn N N Zn Ge N N Ge Zn N N Zn Ge N N Ge Zn N N Zn Ge N O O O Mg Ti Ti O O O O Ti Ti Mg O O O O O O Mg Ti Ti O O O O Ti Ti Mg O O O O O O Mg Ti Ti O O O O Ti Ti Mg O O O O O O Mg Ti Ti O O O O Ti Ti Mg O O O O O O Mg Ti Ti O O O O Ti Ti Mg O O O O O O Mg Ti Ti O O O O Ti Ti Mg O O O", "substrate_atoms": 96, "positions_from_the_learned_potential_A": [[-2.02, 2.27, 6.59], [-2.68, 0.71, 7.03], [-5.33, 2.15, 6.89], [-4.43, 0.41, 6.87], [-1.85, 5.06, 8.24], [-2.6, 3.21, 8.28], [-10.35, 5.02, 8.34], [-4.63, 3.25, 8.44], [-4.63, 0.53, 9.86], [-0.01, 2.31, 9.96], [-2.59, 0.46, 10.0], [-1.87, 2.37, 10.04], [-4.45, 3.08, 11.47], [-5.18, 4.99, 11.55], [-2.59, 3.14, 11.56], [-2.03, 4.91, 11.66], [-2.03, 2.19, 13.07], [-2.59, 0.42, 13.16], [-5.18, 2.27, 13.17], [-4.45, 0.36, 13.26], [-1.86, 5.08, 14.68], [-2.59, 3.17, 14.76], [-0.0, 5.02, 14.77], [-4.62, 3.25, 14.87], [-4.62, 0.53, 16.28], [-0.0, 2.3, 16.37], [-2.59, 0.45, 16.38], [-1.86, 2.36, 16.47], [-4.45, 3.08, 17.89], [-5.18, 4.99, 17.97], [-2.59, 3.14, 17.98], [-2.03, 4.91, 18.08], [-2.03, 2.19, 19.49], [-2.59, 0.42, 19.58], [-5.18, 2.27, 19.59], [-4.45, 0.36, 19.66], [-1.85, 5.08, 21.09], [-2.61, 3.19, 21.17], [-10.35, 5.02, 21.17], [-4.64, 3.26, 21.28], [-4.61, 0.55, 22.63], [-10.36, 2.31, 22.76], [-2.61, 0.49, 22.77], [-1.85, 2.36, 22.84], [-4.41, 3.06, 24.3], [-5.05, 4.91, 24.23], [-2.59, 3.14, 24.33], [-2.2, 4.96, 24.49], [-7.2, 2.27, 6.59], [-7.87, 0.71, 7.03], [-0.15, 2.15, 6.89], [-9.61, 0.41, 6.87], [-7.03, 5.06, 8.24], [-7.78, 3.21, 8.28], [-5.17, 5.02, 8.34], [-9.81, 3.25, 8.44], [-9.81, 0.53, 9.86], [-5.19, 2.31, 9.96], [-7.77, 0.46, 10.0], [-7.05, 2.37, 10.04], [-9.63, 3.08, 11.47], [-10.36, 4.99, 11.55], [-7.77, 3.14, 11.56], [-7.21, 4.91, 11.66], [-7.21, 2.19, 13.07], [-7.77, 0.42, 13.16], [-10.36, 2.27, 13.17], [-9.63, 0.36, 13.26], [-7.04, 5.08, 14.68], [-7.77, 3.17, 14.76], [-5.18, 5.02, 14.77], [-9.8, 3.25, 14.87], [-9.8, 0.53, 16.28], [-5.18, 2.3, 16.37], [-7.77, 0.45, 16.38], [-7.04, 2.36, 16.47], [-9.63, 3.08, 17.89], [-10.36, 4.99, 17.97], [-7.77, 3.14, 17.98], [-7.21, 4.91, 18.08], [-7.21, 2.19, 19.49], [-7.77, 0.42, 19.59], [-0.0, 2.26, 19.57], [-9.63, 0.37, 19.67], [-7.06, 5.08, 21.11], [-7.76, 3.17, 21.19], [-5.19, 5.02, 21.16], [-9.79, 3.25, 21.23], [-9.79, 0.54, 22.71], [-5.17, 2.31, 22.82], [-7.74, 0.44, 22.89], [-7.04, 2.34, 22.91], [-9.65, 3.2, 24.18], [-0.28, 4.86, 24.14], [-7.83, 3.21, 24.33], [-7.07, 4.89, 24.55], [-2.57, 3.27, 44.61], [-6.75, 3.28, 44.6], [-9.84, 4.18, 44.41], [-4.67, 4.26, 44.13], [-8.0, 4.65, 43.96], [-1.34, 4.65, 43.97], [-3.21, 0.22, 43.97], [-6.11, 0.24, 43.98], [-0.95, 1.04, 43.52], [-8.37, 1.03, 43.5], [-6.59, 1.85, 43.33], [-2.73, 1.86, 43.34], [-9.85, 2.34, 43.01], [-4.66, 2.62, 42.98], [-1.27, 3.63, 42.5], [-8.06, 3.63, 42.49], [-2.68, 1.68, 41.36], [-6.63, 1.68, 41.36], [-9.86, 2.57, 40.94], [-4.65, 2.74, 40.95], [-7.96, 3.38, 40.62], [-1.35, 3.37, 40.63], [-3.2, 4.17, 40.44], [-6.11, 4.17, 40.44], [-0.92, 5.04, 40.04], [-8.39, 5.03, 40.03], [-6.53, 0.4, 39.86], [-2.77, 0.39, 39.86], [-9.83, 1.0, 39.67], [-4.66, 1.18, 39.58], [-1.44, 2.12, 39.22], [-7.91, 2.11, 39.23], [-2.71, 0.25, 37.98], [-6.6, 0.28, 37.97], [-9.86, 1.19, 37.62], [-4.69, 1.38, 37.54], [-7.99, 1.98, 37.34], [-1.39, 1.98, 37.34], [-3.22, 2.75, 37.07], [-6.12, 2.79, 37.1], [-0.93, 3.66, 36.78], [-8.4, 3.63, 36.75], [-6.53, 4.44, 36.5], [-2.77, 4.43, 36.5], [-9.83, 5.04, 36.31], [-4.66, 5.22, 36.22], [-1.44, 0.72, 35.86], [-7.91, 0.71, 35.87], [-2.71, 4.29, 34.62], [-6.6, 4.32, 34.61], [-9.86, 5.23, 34.27], [-4.69, 5.42, 34.18], [-7.99, 0.58, 33.99], [-1.39, 0.58, 33.99], [-3.22, 1.35, 33.71], [-6.12, 1.39, 33.74], [-0.93, 2.26, 33.42], [-8.4, 2.23, 33.39], [-6.53, 3.04, 33.15], [-2.77, 3.03, 33.15], [-9.83, 3.64, 32.95], [-4.66, 3.82, 32.87], [-1.44, 4.76, 32.51], [-7.91, 4.74, 32.52], [-2.71, 2.89, 31.27], [-6.6, 2.91, 31.26], [-9.86, 3.83, 30.91], [-4.69, 4.02, 30.82], [-7.98, 4.61, 30.66], [-1.4, 4.62, 30.64], [-3.24, 5.4, 30.36], [-6.12, 5.39, 30.36], [-0.95, 0.84, 30.04], [-8.41, 0.83, 30.05], [-6.53, 1.62, 29.79], [-2.82, 1.63, 29.76], [-9.87, 2.22, 29.65], [-4.67, 2.42, 29.51], [-1.47, 3.34, 29.16], [-7.91, 3.27, 29.23], [-2.81, 1.47, 27.87], [-6.55, 1.51, 27.88], [-9.89, 2.49, 27.58], [-4.64, 2.61, 27.42], [-7.86, 3.25, 27.4], [-1.34, 3.32, 27.3], [-3.18, 4.07, 27.07], [-6.11, 4.0, 27.11], [-0.84, 5.01, 26.8], [-8.39, 4.93, 26.94], [-6.58, 0.19, 26.35], [-2.8, 0.25, 26.33], [-9.7, 0.89, 26.55], [-4.69, 0.64, 25.98], [-1.8, 2.2, 25.7], [-7.77, 2.07, 25.8]], "relaxed_positions_A": [[-2.02, 2.27, 6.59], [-2.68, 0.71, 7.03], [-5.33, 2.15, 6.89], [-4.43, 0.41, 6.87], [-1.85, 5.06, 8.24], [-2.6, 3.21, 8.28], [-10.35, 5.02, 8.34], [-4.63, 3.25, 8.44], [-4.63, 0.53, 9.86], [-0.01, 2.31, 9.96], [-2.59, 0.46, 10.0], [-1.87, 2.37, 10.04], [-4.45, 3.08, 11.47], [-5.18, 4.99, 11.55], [-2.59, 3.14, 11.56], [-2.03, 4.91, 11.66], [-2.03, 2.19, 13.07], [-2.59, 0.42, 13.16], [-5.18, 2.27, 13.17], [-4.45, 0.36, 13.26], [-1.86, 5.08, 14.68], [-2.59, 3.17, 14.76], [-0.0, 5.02, 14.77], [-4.62, 3.25, 14.87], [-4.62, 0.53, 16.28], [-0.0, 2.3, 16.37], [-2.59, 0.45, 16.38], [-1.86, 2.36, 16.47], [-4.45, 3.08, 17.89], [-5.18, 4.99, 17.97], [-2.59, 3.14, 17.98], [-2.03, 4.91, 18.08], [-2.03, 2.19, 19.49], [-2.59, 0.42, 19.58], [-5.18, 2.27, 19.59], [-4.45, 0.36, 19.66], [-1.85, 5.08, 21.09], [-2.6, 3.18, 21.17], [-10.35, 5.01, 21.17], [-4.64, 3.25, 21.29], [-4.62, 0.55, 22.64], [-10.35, 2.31, 22.77], [-2.61, 0.49, 22.78], [-1.85, 2.36, 22.85], [-4.42, 3.05, 24.32], [-5.06, 4.91, 24.24], [-2.6, 3.14, 24.35], [-2.2, 4.96, 24.51], [-7.2, 2.27, 6.59], [-7.87, 0.71, 7.03], [-0.15, 2.15, 6.89], [-9.61, 0.41, 6.87], [-7.03, 5.06, 8.24], [-7.78, 3.21, 8.28], [-5.17, 5.02, 8.34], [-9.81, 3.25, 8.44], [-9.81, 0.53, 9.86], [-5.19, 2.31, 9.96], [-7.77, 0.46, 10.0], [-7.05, 2.37, 10.04], [-9.63, 3.08, 11.47], [-10.36, 4.99, 11.55], [-7.77, 3.14, 11.56], [-7.21, 4.91, 11.66], [-7.21, 2.19, 13.07], [-7.77, 0.42, 13.16], [-10.36, 2.27, 13.17], [-9.63, 0.36, 13.26], [-7.04, 5.08, 14.68], [-7.77, 3.17, 14.76], [-5.18, 5.02, 14.77], [-9.8, 3.25, 14.87], [-9.8, 0.53, 16.28], [-5.18, 2.3, 16.37], [-7.77, 0.45, 16.38], [-7.04, 2.36, 16.47], [-9.63, 3.08, 17.89], [-10.36, 4.99, 17.97], [-7.77, 3.14, 17.98], [-7.21, 4.91, 18.08], [-7.21, 2.19, 19.49], [-7.77, 0.42, 19.59], [-0.0, 2.27, 19.57], [-9.63, 0.37, 19.67], [-7.05, 5.08, 21.11], [-7.76, 3.17, 21.19], [-5.19, 5.02, 21.17], [-9.8, 3.24, 21.24], [-9.79, 0.53, 22.71], [-5.17, 2.31, 22.83], [-7.74, 0.44, 22.89], [-7.04, 2.34, 22.92], [-9.66, 3.19, 24.21], [-0.29, 4.86, 24.13], [-7.84, 3.21, 24.33], [-7.07, 4.89, 24.57], [-2.57, 3.28, 44.63], [-6.75, 3.28, 44.61], [-9.84, 4.18, 44.42], [-4.67, 4.26, 44.15], [-8.0, 4.65, 43.98], [-1.34, 4.65, 43.98], [-3.21, 0.23, 43.98], [-6.11, 0.24, 43.99], [-0.95, 1.04, 43.53], [-8.37, 1.03, 43.52], [-6.59, 1.86, 43.35], [-2.73, 1.86, 43.35], [-9.85, 2.34, 43.03], [-4.66, 2.62, 43.0], [-1.27, 3.63, 42.51], [-8.06, 3.63, 42.5], [-2.68, 1.68, 41.38], [-6.63, 1.68, 41.37], [-9.86, 2.57, 40.95], [-4.66, 2.74, 40.96], [-7.96, 3.38, 40.63], [-1.35, 3.37, 40.64], [-3.21, 4.17, 40.46], [-6.11, 4.17, 40.45], [-0.92, 5.04, 40.06], [-8.39, 5.03, 40.04], [-6.53, 0.4, 39.87], [-2.77, 0.39, 39.87], [-9.83, 1.0, 39.68], [-4.66, 1.18, 39.59], [-1.44, 2.13, 39.24], [-7.91, 2.11, 39.24], [-2.71, 0.26, 37.99], [-6.6, 0.28, 37.98], [-9.86, 1.2, 37.64], [-4.69, 1.38, 37.55], [-7.99, 1.98, 37.36], [-1.39, 1.98, 37.36], [-3.23, 2.75, 37.08], [-6.12, 2.79, 37.12], [-0.93, 3.67, 36.8], [-8.4, 3.63, 36.76], [-6.53, 4.44, 36.52], [-2.77, 4.43, 36.52], [-9.83, 5.04, 36.32], [-4.66, 5.22, 36.24], [-1.44, 0.72, 35.88], [-7.91, 0.71, 35.89], [-2.71, 4.29, 34.64], [-6.6, 4.32, 34.63], [-9.86, 5.23, 34.28], [-4.69, 5.42, 34.19], [-7.99, 0.58, 34.0], [-1.39, 0.58, 34.0], [-3.23, 1.35, 33.72], [-6.12, 1.39, 33.76], [-0.93, 2.26, 33.44], [-8.4, 2.23, 33.4], [-6.53, 3.04, 33.16], [-2.77, 3.03, 33.16], [-9.83, 3.64, 32.97], [-4.66, 3.82, 32.88], [-1.44, 4.76, 32.52], [-7.91, 4.75, 32.53], [-2.71, 2.89, 31.28], [-6.6, 2.92, 31.27], [-9.86, 3.83, 30.92], [-4.69, 4.02, 30.84], [-7.98, 4.62, 30.66], [-1.4, 4.62, 30.64], [-3.23, 5.4, 30.37], [-6.13, 5.39, 30.37], [-0.96, 0.84, 30.05], [-8.41, 0.83, 30.06], [-6.53, 1.63, 29.79], [-2.81, 1.63, 29.77], [-9.87, 2.23, 29.65], [-4.67, 2.41, 29.53], [-1.47, 3.34, 29.18], [-7.91, 3.27, 29.24], [-2.83, 1.47, 27.89], [-6.55, 1.51, 27.9], [-9.89, 2.49, 27.59], [-4.63, 2.6, 27.43], [-7.86, 3.24, 27.41], [-1.33, 3.32, 27.3], [-3.18, 4.06, 27.09], [-6.11, 4.0, 27.12], [-0.84, 5.01, 26.83], [-8.39, 4.94, 26.96], [-6.6, 0.18, 26.37], [-2.81, 0.24, 26.34], [-9.71, 0.88, 26.55], [-4.69, 0.63, 26.0], [-1.81, 2.21, 25.72], [-7.76, 2.08, 25.81]], "largest_force_eV_per_A": 0.012}, "run_times": ["structure search with the learned potential PET-MAD and D3 (192 atoms): 587 s on 16 vCPUs (AMD EPYC).", "r²SCAN+rVV10 potentials and edges of a bulk crystal in our DFT code, 2 runs (16 atoms): 10 to 15 s each on 16 vCPUs (AMD EPYC, Intel Xeon).", "HSE06 band edges of a bulk crystal in our DFT code, 2 runs (16 atoms): 16 to 21 s each on 16 vCPUs (AMD EPYC, Intel Xeon).", "r²SCAN+rVV10 relaxation of a slab in our DFT code, 5 runs (96 to 192 atoms): 70 to 576 s each on 16 vCPUs (AMD EPYC).", "r²SCAN+rVV10 single point of a slab in our DFT code, 5 runs (96 to 192 atoms): 25 to 205 s each on 16 vCPUs (AMD EPYC, Intel Xeon)."]}